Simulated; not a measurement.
{"material": "P-4m2 HgCdTe₂(100) [zincblende (110)] on I4₁/a ZrGeO₄(112)", "family": "junctions of semiconductors and insulators", "design": {"substrate": "ZrGeO4", "film": "HgCdTe2", "fit": 1}, "method": "One abrupt interface between two stoichiometric slabs in vacuum, at 0 K, with the film strained to the substrate. Indices are on the axes of each space group's standard setting. Each crystal was relaxed beforehand in r²SCAN+rVV10 in VASP. The learned potential PET-MAD ranked its faces and endings, and with D3 chose the arrangement, and but for magnetic metals and some other magnets set the film's thinning and inner displacements and each slab's far face, which DFT holds as they are. r²SCAN+rVV10 in our DFT code (PAW, 480 eV, dipole correction) relaxed up to 6 Å on each side of the interface, and the same atoms of each slab alone, for up to three pairs of endings. The values are those of the pair with the highest work of separation less the cost of its two cuts, which is the potential's less what the bare slabs gain in DFT. Band edges are those of the unstrained bulk crystals in HSE06, plus any spin–orbit shift from r²SCAN in VASP, lined up by the atoms' potentials in each slab's middle, and followed to the interface along any field there.", "check_against_measurements": {"summary": "The valence offsets were compared with published measurements on 103 pairs, whatever face was measured, and the conduction offsets on 40, many of them derived from measured gaps. They were 0.91 and 0.93 eV off (root mean square). Half of the valence offsets were within 0.38 eV, but 19 missed by over 1 eV, and the worst by 3.9 eV. Sorted afterwards, those with a face that is said to be made neutral by a partly filled plane, or with a warning of a field, did no better than predicting no change, and those with a gap of over 6 eV were about 1.2 eV off. The work and the dipole are unchecked. About a fifth of the library was added after this comparison: most of its magnets, ordered alloys and semimetals, every crystal of over 24 atoms, and those with Pr, Nd or a noble gas.", "properties": {"valence offset": {"bar": "missed, with a mean error in a change of 0.92 eV, against a bar of 0.35 and 1.76 for predicting no change", "least_change_taken_as_resolved": "0.95 eV"}, "conduction offset": {"bar": "missed, with a mean error in a change of 0.70 eV, against a bar of 0.35 and 1.42 for predicting no change", "least_change_taken_as_resolved": "0.95 eV"}}}, "known_limit": "Our DFT code often warns that a k-mesh, which is shifted off Γ, lacks the crystal's symmetry. For 107 bulk crystals with that warning, the HSE06 gaps were within 0.1 eV of VASP's. Its effect on the slabs is untested.", "warnings": ["Spin–orbit coupling may close or invert HgCdTe₂'s gap, which these edges don't allow for, so they may be out by a few tenths of an eV.", "Under this face, HgCdTe₂'s ordered cell has planes with unlike shares of Hg and Cd, where a random alloy's are alike. So its bare levels and the values belong to this ordering and ending, and needn't be the alloy's.", "HgCdTe₂ is a small ordered cell, which stands for a crystal whose mixed atoms are usually disordered. Its gap and band edges may differ from a random one's by a few tenths of an eV.", "Nothing tests how far the two crystals would react in time, or whether this interface could be grown. Other faces, endings or oxygen contents can give very different values."], "substrate": {"formula": "ZrGeO4", "space_group": "I4_1/a", "lattice_lengths_A": [4.869, 4.869, 10.553], "face": "(112)", "cells_in_the_ending": 1, "outer_planes_before_relaxing": "O, O₂ at 0.4 Å, Zr₂Ge₂O at 1.1 Å, O at 1.3 Å", "on_the_relaxed_bare_face": "each element's outermost atom lies at a depth of 0.0 Å for O, 1.0 Å for Ge and 1.0 Å for Zr", "hse06_gap_eV": 5.82, "r2scan_rvv10_gap_without_spin_orbit_coupling_eV": 4.63, "spin_orbit_coupling_included": true, "bare_ionisation_energy_eV": 8.63, "bare_electron_affinity_eV": 2.8}, "film": {"formula": "HgCdTe2", "space_group": "P-4m2", "lattice_lengths_A": [4.609, 4.609, 6.555], "face": "(100)", "cells_in_the_ending": 1, "outer_planes_before_relaxing": "CdTe, HgTe at 2.3 Å", "on_the_relaxed_bare_face": "each element's outermost atom lies at a depth of 0.0 Å for Te, 0.8 Å for Cd and 2.5 Å for Hg", "note": "The lattice lengths are the unstrained crystal's, and the bare levels the strained film's.", "hse06_gap_eV": 0.43, "r2scan_rvv10_gap_without_spin_orbit_coupling_eV": 0.29, "spin_orbit_coupling_included": true, "bare_ionisation_energy_eV": 5.06, "bare_electron_affinity_eV": 4.63}, "fit": "3 cells of HgCdTe₂(100) on 2 of ZrGeO₄(112), with [001] along [11-1], in 86.8 Å² and 228 atoms; the film is strained by −0.4% and −3.9% in the plane and +2.6% along its normal", "values": {"valence_offset_eV": 2.97, "conduction_offset_eV": -2.42, "work_of_separation_J_per_m2": 0.63, "shortest_distance_across_A": 2.2, "interface_dipole_eV": -0.6, "alignment": "straddling (type I), with the lower conduction edge in HgCdTe₂ and the higher valence edge in HgCdTe₂"}, "standard_errors": {}, "definitions": {"valence_offset_eV": "The film's valence edge less the substrate's.", "conduction_offset_eV": "The film's conduction edge less the substrate's.", "work_of_separation_J_per_m2": "The energy to part the interface into two relaxed slabs, with the film still strained.", "shortest_distance_across_A": "The shortest distance between an atom of the substrate and one of the film.", "interface_dipole_eV": "How far joining raises the film's levels against the substrate's, from where a common vacuum level puts them."}, "search": ["the learned potential PET-MAD, with D3's dispersion, relaxed 64 placings of 2 pairs of endings, and has a work of separation of 0.63 J/m² for this one", "ZrGeO₄ ends, before relaxing and in one cell of its face, in O, O₂ at 0.4 Å, Zr₂Ge₂O at 1.1 Å, O at 1.3 Å", "HgCdTe₂ ends, before relaxing and in one cell of its face, in CdTe, HgTe at 2.3 Å", "HgCdTe₂'s indices are on its ordered cell's axes, and its (100) is the (110) face of its parent zincblende"], "other_endings": ["in the same DFT with HgCdTe₂ ending in HgTe, CdTe at 2.3 Å, which ranks 0.19 J/m² behind: valence offset +2.37 eV, conduction offset −3.02 eV, dipole −1.07 eV and work of separation 0.44 J/m², with a bare ionisation energy of 5.18 eV for HgCdTe₂ and Hg–O nearest across (its joined cell's furthest atom, of Hg, moved 0.77 Å)"], "bonding": "shortest distance across 2.20 Å (Cd–O, the film's atom first); contacts within 1.17 times their covalent radii and 0.7 Å of both atoms' shortest: Cd–O 3.5 per nm² at 2.20–2.27 Å, Te–Ge 1.2 per nm² at 2.69 Å, Te–Zr 2.3 per nm² at 3.23–3.45 Å", "structure": {"cell_A": [[6.3, 0.0, 0.0], [0.0, 13.77, 0.0], [0.0, 0.0, 56.0]], "symbols": "O O O O Zr Zr Ge Ge O O O O O O O O Zr Zr Ge Ge O O O O O O O O Zr Zr Ge Ge O O O O O O O O Zr Zr Ge Ge O O O O O O O O Zr Zr Ge Ge O O O O O O O O Zr Zr Ge Ge O O O O O O O O Zr Zr Ge Ge O O O O O O O O Zr Zr Ge Ge O O O O O O O O Zr Zr Ge Ge O O O O O O O O Zr Zr Ge Ge O O O O O O O O Zr Zr Ge Ge O O O O O O O O Zr Zr Ge Ge O O O O O O O O Zr Zr Ge Ge O O O O O O O O Zr Zr Ge Ge O O O O Hg Te Cd Te Hg Te Cd Te Hg Te Cd Te Hg Te Cd Te Hg Te Cd Te Hg Te Cd Te Hg Te Cd Te Hg Te Cd Te Hg Te Cd Te Hg Te Cd Te Hg Te Cd Te Hg Te Cd Te Hg Te Cd Te Hg Te Cd Te Hg Te Cd Te", "substrate_atoms": 168, "positions_from_the_learned_potential_A": [[2.78, 5.82, 6.59], [2.56, 1.8, 7.04], [4.8, 3.3, 6.85], [5.28, 0.25, 7.21], [4.37, 5.18, 7.63], [1.41, 13.64, 7.7], [4.37, 1.78, 7.58], [1.46, 3.25, 7.79], [0.51, 4.76, 7.55], [0.6, 1.88, 8.44], [2.83, 3.96, 8.61], [3.12, 6.64, 8.87], [4.5, 2.04, 9.37], [4.8, 4.83, 9.75], [0.57, 6.58, 9.73], [0.93, 3.62, 10.37], [6.3, 1.69, 10.53], [3.21, 3.44, 10.59], [0.03, 5.12, 10.57], [3.18, 0.02, 10.6], [2.24, 1.51, 10.77], [2.65, 5.38, 11.32], [4.74, 0.34, 11.36], [4.98, 3.12, 11.71], [0.14, 5.49, 12.3], [0.37, 1.4, 12.65], [2.48, 3.23, 12.7], [2.83, 0.21, 13.24], [1.93, 5.16, 13.44], [5.08, -0.0, 13.44], [1.93, 1.72, 13.44], [5.08, 3.44, 13.44], [4.17, 4.95, 13.65], [4.53, 1.93, 14.19], [0.33, 3.77, 14.24], [0.56, 6.56, 14.59], [2.02, 2.04, 15.18], [2.25, 4.84, 15.54], [4.36, 6.68, 15.58], [4.71, 3.65, 16.12], [3.81, 1.72, 16.33], [0.66, 3.44, 16.33], [3.81, 5.16, 16.33], [0.66, -0.0, 16.33], [6.05, 1.51, 16.53], [0.11, 5.37, 17.07], [2.21, 0.32, 17.12], [2.44, 3.12, 17.47], [3.91, 5.49, 18.07], [4.14, 1.4, 18.42], [6.24, 3.23, 18.47], [0.29, 0.21, 19.01], [5.69, 5.16, 19.21], [2.54, -0.0, 19.21], [5.69, 1.72, 19.21], [2.54, 3.44, 19.21], [1.63, 4.95, 19.41], [1.99, 1.93, 19.96], [4.09, 3.77, 20.0], [4.32, 6.56, 20.35], [5.75, 2.06, 20.93], [6.04, 4.84, 21.29], [1.84, 6.69, 21.34], [2.22, 3.65, 21.89], [1.22, 1.72, 22.0], [4.47, 3.46, 22.07], [1.31, 5.15, 22.03], [4.36, 13.76, 22.09], [3.51, 1.53, 22.33], [3.94, 5.43, 22.88], [5.91, 0.31, 22.84], [6.25, 3.12, 23.21], [1.42, 5.45, 23.76], [1.54, 1.2, 23.97], [3.91, 3.26, 24.19], [3.89, 0.41, 25.0], [3.16, 5.16, 24.91], [6.23, 0.05, 24.95], [2.96, 1.88, 24.7], [0.06, 3.37, 24.98], [5.55, 4.92, 25.36], [5.92, 1.91, 25.82], [1.84, 3.33, 25.44], [1.7, 6.16, 26.06], [2.78, 12.71, 6.59], [2.56, 8.68, 7.04], [4.8, 10.19, 6.85], [5.28, 7.14, 7.21], [4.37, 12.06, 7.63], [1.41, 6.76, 7.7], [4.37, 8.66, 7.58], [1.46, 10.13, 7.79], [0.51, 11.65, 7.55], [0.6, 8.76, 8.44], [2.83, 10.84, 8.61], [3.12, 13.53, 8.87], [4.5, 8.92, 9.37], [4.8, 11.72, 9.75], [0.57, 13.47, 9.73], [0.93, 10.5, 10.37], [6.3, 8.58, 10.53], [3.21, 10.32, 10.59], [0.03, 12.0, 10.57], [3.18, 6.91, 10.6], [2.24, 8.39, 10.77], [2.65, 12.26, 11.32], [4.74, 7.23, 11.36], [4.98, 10.0, 11.71], [0.14, 12.37, 12.3], [0.37, 8.28, 12.65], [2.48, 10.12, 12.7], [2.83, 7.1, 13.24], [1.93, 12.05, 13.44], [5.08, 6.89, 13.44], [1.93, 8.61, 13.44], [5.08, 10.33, 13.44], [4.17, 11.84, 13.65], [4.53, 8.82, 14.19], [0.33, 10.65, 14.24], [0.56, 13.45, 14.59], [2.02, 8.93, 15.18], [2.25, 11.73, 15.54], [4.36, 13.56, 15.58], [4.71, 10.54, 16.12], [3.81, 8.61, 16.33], [0.66, 10.33, 16.33], [3.81, 12.05, 16.33], [0.66, 6.89, 16.33], [6.05, 8.4, 16.53], [0.11, 12.26, 17.07], [2.21, 7.21, 17.12], [2.44, 10.0, 17.47], [3.91, 12.37, 18.07], [4.14, 8.28, 18.42], [6.24, 10.12, 18.47], [0.29, 7.1, 19.01], [5.69, 12.05, 19.21], [2.54, 6.89, 19.21], [5.69, 8.61, 19.21], [2.54, 10.33, 19.21], [1.63, 11.84, 19.41], [1.99, 8.82, 19.96], [4.09, 10.65, 20.0], [4.32, 13.45, 20.35], [5.8, 8.92, 20.97], [6.01, 11.7, 21.32], [1.82, 13.54, 21.35], [2.2, 10.54, 21.93], [1.3, 8.61, 22.12], [4.43, 10.34, 22.13], [1.26, 12.04, 22.09], [4.47, 6.92, 22.07], [3.56, 8.42, 22.32], [3.85, 12.29, 22.96], [6.01, 7.22, 22.9], [6.2, 10.0, 23.31], [1.31, 12.33, 23.82], [1.74, 8.19, 24.23], [3.71, 10.11, 24.43], [4.14, 7.05, 24.97], [3.0, 12.15, 25.04], [0.12, 6.9, 24.95], [3.22, 8.58, 25.17], [6.25, 10.35, 25.07], [5.32, 11.89, 25.33], [5.89, 8.78, 25.78], [1.54, 10.72, 25.84], [1.49, 13.44, 26.14], [5.47, 3.75, 48.59], [0.48, 6.04, 49.41], [1.75, 6.03, 46.9], [3.39, 3.74, 46.77], [5.0, 3.74, 44.45], [0.33, 6.03, 44.45], [1.85, 5.99, 42.08], [3.45, 3.7, 42.08], [5.0, 3.74, 39.72], [0.33, 6.03, 39.72], [1.85, 5.99, 37.35], [3.45, 3.7, 37.36], [5.0, 3.74, 34.99], [0.33, 6.03, 34.99], [1.85, 5.99, 32.63], [3.45, 3.7, 32.63], [4.89, 3.62, 30.18], [0.18, 6.0, 30.33], [1.93, 5.85, 28.21], [3.46, 3.56, 27.86], [5.47, 8.34, 48.59], [0.48, 10.63, 49.41], [1.75, 10.62, 46.9], [3.39, 8.33, 46.77], [5.0, 8.33, 44.45], [0.33, 10.62, 44.45], [1.85, 10.58, 42.08], [3.45, 8.29, 42.08], [5.0, 8.33, 39.72], [0.33, 10.62, 39.72], [1.85, 10.58, 37.35], [3.45, 8.29, 37.36], [5.0, 8.33, 34.99], [0.33, 10.62, 34.99], [1.85, 10.58, 32.63], [3.45, 8.29, 32.63], [4.93, 8.33, 30.05], [0.25, 10.58, 30.34], [1.71, 10.98, 28.04], [3.07, 8.48, 27.87], [5.47, 12.93, 48.59], [0.48, 1.45, 49.41], [1.75, 1.44, 46.9], [3.39, 12.92, 46.77], [5.0, 12.92, 44.45], [0.33, 1.44, 44.45], [1.85, 1.4, 42.08], [3.45, 12.88, 42.08], [5.0, 12.92, 39.72], [0.33, 1.44, 39.72], [1.85, 1.4, 37.35], [3.45, 12.88, 37.36], [5.0, 12.92, 34.99], [0.33, 1.44, 34.99], [1.85, 1.4, 32.63], [3.45, 12.88, 32.63], [5.17, 13.0, 30.46], [0.43, 1.48, 30.22], [1.91, 1.13, 27.82], [3.76, 12.83, 28.1]], "relaxed_positions_A": [[2.78, 5.82, 6.59], [2.56, 1.8, 7.04], [4.8, 3.3, 6.85], [5.28, 0.25, 7.21], [4.37, 5.18, 7.63], [1.41, 13.64, 7.7], [4.37, 1.78, 7.58], [1.46, 3.25, 7.79], [0.51, 4.76, 7.55], [0.6, 1.88, 8.44], [2.83, 3.96, 8.61], [3.12, 6.64, 8.87], [4.5, 2.04, 9.37], [4.8, 4.83, 9.75], [0.57, 6.58, 9.73], [0.93, 3.62, 10.37], [6.3, 1.69, 10.53], [3.21, 3.44, 10.59], [0.03, 5.12, 10.57], [3.18, 0.02, 10.6], [2.24, 1.51, 10.77], [2.65, 5.38, 11.32], [4.74, 0.34, 11.36], [4.98, 3.12, 11.71], [0.14, 5.49, 12.3], [0.37, 1.4, 12.65], [2.48, 3.23, 12.7], [2.83, 0.21, 13.24], [1.93, 5.16, 13.44], [5.08, 0.0, 13.44], [1.93, 1.72, 13.44], [5.08, 3.44, 13.44], [4.17, 4.95, 13.65], [4.53, 1.93, 14.19], [0.33, 3.77, 14.24], [0.56, 6.56, 14.59], [2.02, 2.04, 15.18], [2.25, 4.84, 15.54], [4.36, 6.68, 15.58], [4.71, 3.65, 16.12], [3.81, 1.72, 16.33], [0.66, 3.44, 16.33], [3.81, 5.16, 16.33], [0.66, 0.0, 16.33], [6.05, 1.51, 16.53], [0.11, 5.37, 17.07], [2.21, 0.32, 17.12], [2.44, 3.12, 17.47], [3.91, 5.49, 18.07], [4.14, 1.4, 18.42], [6.24, 3.23, 18.47], [0.29, 0.21, 19.01], [5.69, 5.16, 19.21], [2.54, 0.0, 19.21], [5.69, 1.72, 19.21], [2.54, 3.44, 19.21], [1.63, 4.95, 19.41], [1.99, 1.93, 19.96], [4.09, 3.77, 20.0], [4.32, 6.56, 20.35], [5.76, 2.06, 20.93], [6.03, 4.85, 21.28], [1.83, 6.69, 21.34], [2.21, 3.66, 21.87], [1.23, 1.73, 22.03], [4.45, 3.45, 22.08], [1.29, 5.16, 22.04], [4.36, 13.77, 22.09], [3.5, 1.53, 22.28], [3.92, 5.42, 22.86], [5.91, 0.32, 22.85], [6.23, 3.14, 23.21], [1.39, 5.45, 23.76], [1.55, 1.24, 23.98], [3.86, 3.25, 24.2], [3.87, 0.41, 25.01], [3.14, 5.18, 24.89], [6.23, 0.06, 24.96], [2.92, 1.91, 24.83], [0.03, 3.39, 24.99], [5.51, 4.93, 25.35], [5.87, 1.91, 25.79], [1.8, 3.36, 25.47], [1.68, 6.15, 26.07], [2.78, 12.71, 6.59], [2.56, 8.68, 7.04], [4.8, 10.19, 6.85], [5.28, 7.14, 7.21], [4.37, 12.06, 7.63], [1.41, 6.76, 7.7], [4.37, 8.66, 7.58], [1.46, 10.13, 7.79], [0.51, 11.65, 7.55], [0.6, 8.76, 8.44], [2.83, 10.84, 8.61], [3.12, 13.53, 8.87], [4.5, 8.92, 9.37], [4.8, 11.72, 9.75], [0.57, 13.47, 9.73], [0.93, 10.5, 10.37], [6.3, 8.58, 10.53], [3.21, 10.32, 10.59], [0.03, 12.0, 10.57], [3.18, 6.91, 10.6], [2.24, 8.39, 10.77], [2.65, 12.26, 11.32], [4.74, 7.23, 11.36], [4.98, 10.0, 11.71], [0.14, 12.37, 12.3], [0.37, 8.28, 12.65], [2.48, 10.12, 12.7], [2.83, 7.1, 13.24], [1.93, 12.05, 13.44], [5.08, 6.89, 13.44], [1.93, 8.61, 13.44], [5.08, 10.33, 13.44], [4.17, 11.84, 13.65], [4.53, 8.82, 14.19], [0.33, 10.65, 14.24], [0.56, 13.45, 14.59], [2.02, 8.93, 15.18], [2.25, 11.73, 15.54], [4.36, 13.56, 15.58], [4.71, 10.54, 16.12], [3.81, 8.61, 16.33], [0.66, 10.33, 16.33], [3.81, 12.05, 16.33], [0.66, 6.89, 16.33], [6.05, 8.4, 16.53], [0.11, 12.26, 17.07], [2.21, 7.21, 17.12], [2.44, 10.0, 17.47], [3.91, 12.37, 18.07], [4.14, 8.28, 18.42], [6.24, 10.12, 18.47], [0.29, 7.1, 19.01], [5.69, 12.05, 19.21], [2.54, 6.89, 19.21], [5.69, 8.61, 19.21], [2.54, 10.33, 19.21], [1.63, 11.84, 19.41], [1.99, 8.82, 19.96], [4.09, 10.65, 20.0], [4.32, 13.45, 20.35], [5.8, 8.92, 20.96], [6.0, 11.7, 21.31], [1.82, 13.54, 21.34], [2.19, 10.54, 21.92], [1.3, 8.62, 22.14], [4.43, 10.34, 22.15], [1.25, 12.04, 22.09], [4.47, 6.92, 22.08], [3.55, 8.42, 22.31], [3.84, 12.3, 22.94], [6.01, 7.22, 22.9], [6.19, 10.02, 23.3], [1.31, 12.35, 23.82], [1.72, 8.2, 24.23], [3.7, 10.12, 24.42], [4.13, 7.05, 24.94], [2.99, 12.16, 25.03], [0.11, 6.9, 24.97], [3.21, 8.59, 25.19], [6.25, 10.37, 25.08], [5.32, 11.9, 25.31], [5.87, 8.79, 25.77], [1.54, 10.73, 25.84], [1.5, 13.46, 26.14], [5.43, 3.66, 48.63], [0.45, 5.95, 49.45], [1.72, 5.94, 46.94], [3.35, 3.65, 46.81], [4.96, 3.66, 44.49], [0.29, 5.95, 44.49], [1.81, 5.9, 42.12], [3.42, 3.61, 42.13], [4.96, 3.66, 39.76], [0.29, 5.95, 39.76], [1.81, 5.9, 37.4], [3.42, 3.61, 37.4], [4.96, 3.66, 35.04], [0.29, 5.95, 35.03], [1.81, 5.9, 32.67], [3.42, 3.61, 32.67], [4.87, 3.53, 30.25], [0.17, 5.91, 30.34], [1.93, 5.78, 28.22], [3.48, 3.48, 27.88], [5.43, 8.25, 48.63], [0.45, 10.54, 49.45], [1.72, 10.53, 46.94], [3.35, 8.24, 46.81], [4.96, 8.25, 44.49], [0.29, 10.54, 44.49], [1.81, 10.49, 42.12], [3.42, 8.2, 42.13], [4.96, 8.25, 39.76], [0.29, 10.54, 39.76], [1.81, 10.49, 37.4], [3.42, 8.2, 37.4], [4.96, 8.25, 35.04], [0.29, 10.54, 35.03], [1.81, 10.49, 32.67], [3.42, 8.2, 32.67], [4.94, 8.26, 30.19], [0.26, 10.52, 30.36], [1.75, 10.9, 28.08], [3.1, 8.41, 27.87], [5.43, 12.84, 48.63], [0.45, 1.36, 49.45], [1.72, 1.35, 46.94], [3.35, 12.83, 46.81], [4.96, 12.84, 44.49], [0.29, 1.36, 44.49], [1.81, 1.31, 42.12], [3.42, 12.79, 42.13], [4.96, 12.84, 39.76], [0.29, 1.36, 39.76], [1.81, 1.31, 37.4], [3.42, 12.79, 37.4], [4.96, 12.84, 35.04], [0.29, 1.36, 35.03], [1.81, 1.31, 32.67], [3.42, 12.79, 32.67], [5.16, 12.94, 30.56], [0.43, 1.4, 30.24], [2.01, 0.99, 27.93], [3.86, 12.69, 28.1]], "largest_force_eV_per_A": 0.072}, "run_times": ["structure search with the learned potential PET-MAD and D3 (228 atoms): 990 s on 16 vCPUs (AMD EPYC).", "r²SCAN+rVV10 potentials and edges of a bulk crystal in our DFT code, 2 runs (4 to 12 atoms): 4 to 6 s each on 16 vCPUs (AMD EPYC).", "HSE06 band edges of a bulk crystal in our DFT code, 2 runs (4 to 12 atoms): 8 to 14 s each on 16 vCPUs (AMD EPYC).", "r²SCAN+rVV10 relaxation of a slab in our DFT code, 6 runs (60 to 228 atoms): 245 to 4,250 s each on 16 vCPUs (Intel Xeon).", "r²SCAN+rVV10 single point of a slab in our DFT code, 5 runs (60 to 228 atoms): 84 to 942 s each on 16 vCPUs (Intel Xeon)."]}